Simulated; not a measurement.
{"formula": "Ba2Ti4O9F2", "space_group": "C2/m", "property": "elastic stiffness", "method": {"name": "r²SCAN, from the stresses under strains of about 1% with the atoms relaxed, at 0 K", "program": "dft", "known_error": "In our tests of r²SCAN on semiconductors and insulators without moments, the bulk modulus was typically 6% from the measured one (167 crystals), and the shear modulus 4%, mostly too high (57)."}, "notes": ["The constants are the independent ones, in Voigt's notation, with x along a and y in the plane of a and b.", "The first three moduli are a polycrystal's, as Hill's means of Reuss's and Voigt's bounds, and they give the sound speeds and the Debye temperature. The hydrostatic bulk modulus is a single crystal's, in the limit of zero pressure. The minimum conductivity is Cahill's estimate of what vibrations alone would carry in the same solid fully disordered, at high temperature, and isn't the crystal's.", "An elastically stable crystal can still have unstable vibrations.", "The remaining notes are on the crystal's structure and ground state.", "The gap in r²SCAN is typically 20 to 30% too narrow, by our tests."], "values": {"bulk_modulus_GPa": 136, "shear_modulus_GPa": 68.5, "young_modulus_GPa": 176, "poisson_ratio": 0.28, "elastically_stable": true, "elastic_constants_GPa": {"C11": 216, "C12": 102, "C13": 84.7, "C22": 272, "C23": 104, "C33": 178, "C44": 98.1, "C55": 56.9, "C66": 76.3, "C15": 15.8, "C25": 9.3, "C35": -6.0, "C46": 9.5}, "density_g_per_cm3": 4.97, "hydrostatic_bulk_modulus_GPa": 133, "bulk_modulus_bounds_GPa": [133, 139], "shear_modulus_bounds_GPa": [65.7, 71.3], "universal_anisotropy_index": 0.47, "bulk_over_shear_modulus": 1.98, "young_moduli_along_x_y_z_GPa": [158, 195, 123], "linear_compressibilities_along_x_y_z_per_TPa": [2.64, 1.34, 3.56], "longitudinal_sound_speed_km_per_s": 6.76, "transverse_sound_speed_km_per_s": 3.71, "mean_sound_speed_km_per_s": 4.14, "debye_temperature_K": 528, "minimum_lattice_thermal_conductivity_W_per_m_K": 1.4}, "structure": {"cell": {"a": 14.779, "b": 3.906, "c": 10.372, "beta": 133.64}, "sites": [["Ba", "4i", 0.4267, 0, 0.1461], ["Ti", "4i", 0.1182, 0, 0.5467], ["Ti", "4i", 0.1665, 0, 0.2333], ["O", "2a", 0, 0, 0], ["O", "4i", 0.0618, 0, 0.6602], ["O", "4i", 0.1194, 0, 0.35], ["O", "4i", 0.3045, 0, 0.7565], ["O", "4i", 0.3536, 0, 0.4359], ["F", "4i", 0.2154, 0, 0.0759]], "relaxed_in": "r²SCAN", "starting_structure": "a guess, made by putting other elements into another crystal's structure, and relaxing or resizing it with learned potentials"}, "ground_state": {"method": "r²SCAN", "program": "dft", "energy_above_hull_meV_per_atom": 2, "magnetic_order": "none"}, "run_times": {"this_property": ["r²SCAN relaxation in a fixed cell for the elastic constants, 9 runs (17 atoms, 81 k-points): from 11 s (4 steps) to 25 s (6 steps) on 16 vCPUs (AMD EPYC), summing to 2.9 min."]}}